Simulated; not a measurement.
{"series": "On the (10-14) face of a dichloride of the CdCl₂ type, a metal atom takes 1 TMEDA", "what_changes": "the compound", "about": "These values are gathered from the members' own records, and the series may have further members that aren't given here. A pair of members is compared in the methods that have both. The methods disagree on it if two put it in opposite orders, each by more than any stated margin, and it's otherwise too close to tell if one is within that margin. Signs are counted likewise. A percentage is null where the mean size is within the margin. Agreement between methods doesn't show that they're right.", "quantities": [{"quantity": "the energy to take up the last ligand, in eV", "methods_and_checks": ["A model of a step in thermal atomic layer etching. Materials and reagents are varied systematically, so this pair needn't be a known or workable etch. Each value is the energy of its equation's right side less the left, so a large positive one is a very unfavourable step. What isn't in square brackets is a gas. Each gas is the one written molecule, though some would condense or form dimers, as those of Al and Ga do strongly. Plane-wave PAW DFT, with no zero-point terms. Learned potentials proposed the structures, r²SCAN+rVV10 converged them, and any other method is a single point on those. RPBE has no dispersion term, so can put a state that dispersion binds, as it does a large adsorbed molecule, far too high. This sort of step hasn't been checked against measurements on surfaces. With two or more ligands on the atom, one search alone can miss a far lower form. "], "members": [{"member": "CoCl₂", "note": "[surface] + TMEDA → [Co with 1 TMEDA]. TMEDA is tetramethylethylenediamine. HSE06-D3(BJ) is less sure here.", "r²SCAN+rVV10": -1.66, "HSE06-D3(BJ)": -1.54, "rev-vdW-DF2": -1.42, "RPBE": 0.1, "ωB97M-V": -1.84}, {"member": "FeCl₂", "note": "[surface] + TMEDA → [Fe with 1 TMEDA]. TMEDA is tetramethylethylenediamine. HSE06-D3(BJ), RPBE and rev-vdW-DF2 are less sure here. Its own record lists a doubt.", "r²SCAN+rVV10": -1.61, "HSE06-D3(BJ)": -1.59, "rev-vdW-DF2": -1.3, "RPBE": 0.1}, {"member": "MgCl₂", "note": "[surface] + TMEDA → [Mg with 1 TMEDA]. TMEDA is tetramethylethylenediamine.", "r²SCAN+rVV10": -1.63, "HSE06-D3(BJ)": -1.62, "rev-vdW-DF2": -1.46, "RPBE": -0.21, "ωB97M-V": -1.79}, {"member": "MnCl₂", "note": "[surface] + TMEDA → [Mn with 1 TMEDA]. TMEDA is tetramethylethylenediamine.", "r²SCAN+rVV10": -1.63, "HSE06-D3(BJ)": -1.58, "rev-vdW-DF2": -1.43, "RPBE": -0.1, "ωB97M-V": -1.81}, {"member": "NiCl₂", "note": "[surface] + TMEDA → [Ni with 1 TMEDA]. TMEDA is tetramethylethylenediamine.", "r²SCAN+rVV10": -1.88, "HSE06-D3(BJ)": -1.69, "rev-vdW-DF2": -1.66, "RPBE": -0.04, "ωB97M-V": -2.01}], "agreement": {"margin": 0.03, "all methods but RPBE": {"on_each_member's_sign": {"agree": 5, "disagree": 0}, "on_each_pair's_order": {"agree": 4, "disagree": 2, "too_close_to_tell": 4}}, "all methods": {"on_each_member's_sign": {"agree": 3, "disagree": 2}, "on_each_pair's_order": {"agree": 2, "disagree": 4, "too_close_to_tell": 4}}, "HSE06-D3(BJ) against r²SCAN+rVV10": {"on_each_member's_sign": {"agree": 5, "disagree": 0}, "on_each_pair's_order": {"agree": 4, "disagree": 1, "too_close_to_tell": 5}, "mean_difference": 0.078, "mean_absolute_difference_as_percent_of_the_mean_size": 4.6, "mean_absolute_difference_in_changes_between_members_as_percent_of_their_mean_size": 80.7}, "rev-vdW-DF2 against r²SCAN+rVV10": {"on_each_member's_sign": {"agree": 5, "disagree": 0}, "on_each_pair's_order": {"agree": 5, "disagree": 0, "too_close_to_tell": 5}, "mean_difference": 0.228, "mean_absolute_difference_as_percent_of_the_mean_size": 13.6, "mean_absolute_difference_in_changes_between_members_as_percent_of_their_mean_size": 56.1}, "ωB97M-V against r²SCAN+rVV10": {"on_each_member's_sign": {"agree": 4, "disagree": 0}, "on_each_pair's_order": {"agree": 3, "disagree": 0, "too_close_to_tell": 3}, "mean_difference": -0.163, "mean_absolute_difference_as_percent_of_the_mean_size": 9.6, "mean_absolute_difference_in_changes_between_members_as_percent_of_their_mean_size": 21.8}, "RPBE against r²SCAN+rVV10": {"on_each_member's_sign": {"agree": 3, "disagree": 2}, "on_each_pair's_order": {"agree": 2, "disagree": 2, "too_close_to_tell": 6}, "mean_difference": 1.65, "mean_absolute_difference_as_percent_of_the_mean_size": 98.2, "mean_absolute_difference_in_changes_between_members_as_percent_of_their_mean_size": 187.7}}}, {"quantity": "the energy for the atom to leave with its ligands, in eV", "methods_and_checks": ["A model of a step in thermal atomic layer etching. Materials and reagents are varied systematically, so this pair needn't be a known or workable etch. Each value is the energy of its equation's right side less the left, so a large positive one is a very unfavourable step. What isn't in square brackets is a gas. Each gas is the one written molecule, though some would condense or form dimers, as those of Al and Ga do strongly. Plane-wave PAW DFT, with no zero-point terms. Learned potentials proposed the structures, r²SCAN+rVV10 converged them, and any other method is a single point on those. RPBE has no dispersion term, so can put a state that dispersion binds, as it does a large adsorbed molecule, far too high. This sort of step hasn't been checked against measurements on surfaces. With two or more ligands on the atom, one search alone can miss a far lower form. "], "members": [{"member": "CoCl₂", "note": "[Co with 1 TMEDA] → [vacancy] + CoCl₂(TMEDA). HSE06-D3(BJ) is less sure here.", "r²SCAN+rVV10": 2.13, "HSE06-D3(BJ)": 2.27, "rev-vdW-DF2": 1.45, "RPBE": -0.64, "ωB97M-V": 2.6}, {"member": "FeCl₂", "note": "[Fe with 1 TMEDA] → [vacancy] + FeCl₂(TMEDA). HSE06-D3(BJ), RPBE and rev-vdW-DF2 are less sure here. Its own record lists a doubt.", "r²SCAN+rVV10": 1.74, "HSE06-D3(BJ)": 2.96, "rev-vdW-DF2": 0.78, "RPBE": -1.24}, {"member": "MgCl₂", "note": "[Mg with 1 TMEDA] → [vacancy] + MgCl₂(TMEDA).", "r²SCAN+rVV10": 2.61, "HSE06-D3(BJ)": 2.73, "rev-vdW-DF2": 2.35, "RPBE": 0.53, "ωB97M-V": 2.79}, {"member": "MnCl₂", "note": "[Mn with 1 TMEDA] → [vacancy] + MnCl₂(TMEDA).", "r²SCAN+rVV10": 2.36, "HSE06-D3(BJ)": 2.58, "rev-vdW-DF2": 1.88, "RPBE": -0.06, "ωB97M-V": 2.73}, {"member": "NiCl₂", "note": "[Ni with 1 TMEDA] → [vacancy] + NiCl₂(TMEDA).", "r²SCAN+rVV10": 2.82, "HSE06-D3(BJ)": 2.62, "rev-vdW-DF2": 2.44, "RPBE": 0.15, "ωB97M-V": 2.98}], "agreement": {"margin": 0.03, "all methods but RPBE": {"on_each_member's_sign": {"agree": 5, "disagree": 0}, "on_each_pair's_order": {"agree": 5, "disagree": 5}}, "all methods": {"on_each_member's_sign": {"agree": 2, "disagree": 3}, "on_each_pair's_order": {"agree": 5, "disagree": 5}}, "HSE06-D3(BJ) against r²SCAN+rVV10": {"on_each_member's_sign": {"agree": 5, "disagree": 0}, "on_each_pair's_order": {"agree": 5, "disagree": 5}, "mean_difference": 0.3, "mean_absolute_difference_as_percent_of_the_mean_size": 16.3, "mean_absolute_difference_in_changes_between_members_as_percent_of_their_mean_size": 111.4}, "rev-vdW-DF2 against r²SCAN+rVV10": {"on_each_member's_sign": {"agree": 5, "disagree": 0}, "on_each_pair's_order": {"agree": 10, "disagree": 0}, "mean_difference": -0.552, "mean_absolute_difference_as_percent_of_the_mean_size": 23.7, "mean_absolute_difference_in_changes_between_members_as_percent_of_their_mean_size": 64.4}, "ωB97M-V against r²SCAN+rVV10": {"on_each_member's_sign": {"agree": 4, "disagree": 0}, "on_each_pair's_order": {"agree": 6, "disagree": 0}, "mean_difference": 0.295, "mean_absolute_difference_as_percent_of_the_mean_size": 11.9, "mean_absolute_difference_in_changes_between_members_as_percent_of_their_mean_size": 48.3}, "RPBE against r²SCAN+rVV10": {"on_each_member's_sign": {"agree": 2, "disagree": 3}, "on_each_pair's_order": {"agree": 9, "disagree": 1}, "mean_difference": -2.58, "mean_absolute_difference_as_percent_of_the_mean_size": 110.8, "mean_absolute_difference_in_changes_between_members_as_percent_of_their_mean_size": 81.4}}}, {"quantity": "the energy of the whole removal from this site, in eV", "methods_and_checks": ["A model of a step in thermal atomic layer etching. Materials and reagents are varied systematically, so this pair needn't be a known or workable etch. Each value is the energy of its equation's right side less the left, so a large positive one is a very unfavourable step. What isn't in square brackets is a gas. Each gas is the one written molecule, though some would condense or form dimers, as those of Al and Ga do strongly. Plane-wave PAW DFT, with no zero-point terms. Learned potentials proposed the structures, r²SCAN+rVV10 converged them, and any other method is a single point on those. RPBE has no dispersion term, so can put a state that dispersion binds, as it does a large adsorbed molecule, far too high. This sort of step hasn't been checked against measurements on surfaces. With two or more ligands on the atom, one search alone can miss a far lower form. "], "members": [{"member": "CoCl₂", "note": "[surface] + TMEDA → [vacancy] + CoCl₂(TMEDA). HSE06-D3(BJ) is less sure here.", "r²SCAN+rVV10": 0.47, "HSE06-D3(BJ)": 0.73, "rev-vdW-DF2": 0.03, "RPBE": -0.54, "ωB97M-V": 0.76}, {"member": "FeCl₂", "note": "[surface] + TMEDA → [vacancy] + FeCl₂(TMEDA). HSE06-D3(BJ), RPBE and rev-vdW-DF2 are less sure here. Its own record lists a doubt.", "r²SCAN+rVV10": 0.13, "HSE06-D3(BJ)": 1.37, "rev-vdW-DF2": -0.53, "RPBE": -1.13}, {"member": "MgCl₂", "note": "[surface] + TMEDA → [vacancy] + MgCl₂(TMEDA).", "r²SCAN+rVV10": 0.98, "HSE06-D3(BJ)": 1.11, "rev-vdW-DF2": 0.89, "RPBE": 0.32, "ωB97M-V": 0.99}, {"member": "MnCl₂", "note": "[surface] + TMEDA → [vacancy] + MnCl₂(TMEDA).", "r²SCAN+rVV10": 0.73, "HSE06-D3(BJ)": 0.99, "rev-vdW-DF2": 0.45, "RPBE": -0.16, "ωB97M-V": 0.92}, {"member": "NiCl₂", "note": "[surface] + TMEDA → [vacancy] + NiCl₂(TMEDA).", "r²SCAN+rVV10": 0.93, "HSE06-D3(BJ)": 0.93, "rev-vdW-DF2": 0.78, "RPBE": 0.11, "ωB97M-V": 0.97}], "agreement": {"margin": 0.03, "all methods but RPBE": {"on_each_member's_sign": {"agree": 3, "disagree": 1, "too_close_to_tell": 1}, "on_each_pair's_order": {"agree": 4, "disagree": 5, "too_close_to_tell": 1}}, "all methods": {"on_each_member's_sign": {"agree": 2, "disagree": 3}, "on_each_pair's_order": {"agree": 4, "disagree": 5, "too_close_to_tell": 1}}, "HSE06-D3(BJ) against r²SCAN+rVV10": {"on_each_member's_sign": {"agree": 5, "disagree": 0}, "on_each_pair's_order": {"agree": 5, "disagree": 5}, "mean_difference": 0.378, "mean_absolute_difference_as_percent_of_the_mean_size": 58.3, "mean_absolute_difference_in_changes_between_members_as_percent_of_their_mean_size": 120.8}, "rev-vdW-DF2 against r²SCAN+rVV10": {"on_each_member's_sign": {"agree": 3, "disagree": 1, "too_close_to_tell": 1}, "on_each_pair's_order": {"agree": 10, "disagree": 0}, "mean_difference": -0.324, "mean_absolute_difference_as_percent_of_the_mean_size": 50.0, "mean_absolute_difference_in_changes_between_members_as_percent_of_their_mean_size": 66.2}, "ωB97M-V against r²SCAN+rVV10": {"on_each_member's_sign": {"agree": 4, "disagree": 0}, "on_each_pair's_order": {"agree": 5, "disagree": 0, "too_close_to_tell": 1}, "mean_difference": 0.133, "mean_absolute_difference_as_percent_of_the_mean_size": 17.0, "mean_absolute_difference_in_changes_between_members_as_percent_of_their_mean_size": 57.2}, "RPBE against r²SCAN+rVV10": {"on_each_member's_sign": {"agree": 2, "disagree": 3}, "on_each_pair's_order": {"agree": 10, "disagree": 0}, "mean_difference": -0.928, "mean_absolute_difference_as_percent_of_the_mean_size": 143.2, "mean_absolute_difference_in_changes_between_members_as_percent_of_their_mean_size": 64.4}}}, {"quantity": "the energy of the whole removal from the bulk crystal, in eV", "methods_and_checks": ["A model of a step in thermal atomic layer etching. Materials and reagents are varied systematically, so this pair needn't be a known or workable etch. Each value is the energy of its equation's right side less the left, so a large positive one is a very unfavourable step. What isn't in square brackets is a gas. Each gas is the one written molecule, though some would condense or form dimers, as those of Al and Ga do strongly. Plane-wave PAW DFT, with no zero-point terms. Learned potentials proposed the structures, r²SCAN+rVV10 converged them, and any other method is a single point on those. RPBE has no dispersion term, so can put a state that dispersion binds, as it does a large adsorbed molecule, far too high. This sort of step hasn't been checked against measurements on surfaces. With two or more ligands on the atom, one search alone can miss a far lower form. "], "members": [{"member": "CoCl₂", "note": "[Co's share of the crystal] + TMEDA → CoCl₂(TMEDA).", "r²SCAN+rVV10": -0.08, "HSE06-D3(BJ)": 0.06, "rev-vdW-DF2": -0.2, "RPBE": -0.65, "ωB97M-V": 0.03}, {"member": "FeCl₂", "note": "[Fe's share of the crystal] + TMEDA → FeCl₂(TMEDA). Its own record lists a doubt.", "r²SCAN+rVV10": -0.13, "HSE06-D3(BJ)": 0.08, "rev-vdW-DF2": -0.16, "RPBE": -0.64}, {"member": "MgCl₂", "note": "[Mg's share of the crystal] + TMEDA → MgCl₂(TMEDA).", "r²SCAN+rVV10": 0.3, "HSE06-D3(BJ)": 0.41, "rev-vdW-DF2": 0.24, "RPBE": -0.14, "ωB97M-V": 0.3}, {"member": "MnCl₂", "note": "[Mn's share of the crystal] + TMEDA → MnCl₂(TMEDA).", "r²SCAN+rVV10": 0.21, "HSE06-D3(BJ)": 0.39, "rev-vdW-DF2": 0.04, "RPBE": -0.37, "ωB97M-V": 0.3}, {"member": "NiCl₂", "note": "[Ni's share of the crystal] + TMEDA → NiCl₂(TMEDA).", "r²SCAN+rVV10": 0.12, "HSE06-D3(BJ)": 0.19, "rev-vdW-DF2": 0.06, "RPBE": -0.39, "ωB97M-V": 0.12}], "agreement": {"margin": 0.03, "all methods but RPBE": {"on_each_member's_sign": {"agree": 3, "disagree": 2}, "on_each_pair's_order": {"agree": 7, "disagree": 1, "too_close_to_tell": 2}}, "all methods": {"on_each_member's_sign": {"agree": 0, "disagree": 5}, "on_each_pair's_order": {"agree": 7, "disagree": 1, "too_close_to_tell": 2}}, "HSE06-D3(BJ) against r²SCAN+rVV10": {"on_each_member's_sign": {"agree": 3, "disagree": 2}, "on_each_pair's_order": {"agree": 8, "disagree": 0, "too_close_to_tell": 2}, "mean_difference": 0.142, "mean_absolute_difference_as_percent_of_the_mean_size": 84.5, "mean_absolute_difference_in_changes_between_members_as_percent_of_their_mean_size": 30.4}, "rev-vdW-DF2 against r²SCAN+rVV10": {"on_each_member's_sign": {"agree": 5, "disagree": 0}, "on_each_pair's_order": {"agree": 8, "disagree": 1, "too_close_to_tell": 1}, "mean_difference": -0.088, "mean_absolute_difference_as_percent_of_the_mean_size": 52.4, "mean_absolute_difference_in_changes_between_members_as_percent_of_their_mean_size": 29.6}, "ωB97M-V against r²SCAN+rVV10": {"on_each_member's_sign": {"agree": 3, "disagree": 0, "too_close_to_tell": 1}, "on_each_pair's_order": {"agree": 5, "disagree": 0, "too_close_to_tell": 1}, "mean_difference": 0.05, "mean_absolute_difference_as_percent_of_the_mean_size": 28.2, "mean_absolute_difference_in_changes_between_members_as_percent_of_their_mean_size": 34.1}, "RPBE against r²SCAN+rVV10": {"on_each_member's_sign": {"agree": 2, "disagree": 3}, "on_each_pair's_order": {"agree": 8, "disagree": 0, "too_close_to_tell": 2}, "mean_difference": -0.522, "mean_absolute_difference_as_percent_of_the_mean_size": 310.7, "mean_absolute_difference_in_changes_between_members_as_percent_of_their_mean_size": 29.6}}}]}